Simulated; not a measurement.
{"series": "Local modes of v_Ge–F_i in germanium, by charge", "what_changes": "the charge", "about": "These values are gathered from the members' own records, and the series may have further members that aren't given here. A pair of members is compared in the methods that have both. The methods disagree on it if two put it in opposite orders, each by more than any stated margin, and it's otherwise too close to tell if one is within that margin. Signs are counted likewise. A percentage is null where the mean size is within the margin. Agreement between methods doesn't show that they're right.", "quantities": [{"quantity": "the harmonic wavenumber of the highest local vibrational mode of the defect's light atoms and their neighbours, in cm⁻¹", "methods_and_checks": ["Plane-wave PAW DFT in VASP, by finite displacements, in cells of 64 to 224 sites. Each method relaxes the defect itself, on one fixed lattice. A mode counts as local only outside the host's phonon bands, so a defect with none may still vibrate faster than one whose mode lies in a gap between them. Another method's value is for the mode that is highest in r²SCAN, though it may not be that method's own highest. It's r²SCAN's value times their ratio, which may be from a smaller cell or fewer k-points. A small v is a vacancy. For modes of heavier atoms, r²SCAN passed a check against 45 measured lines in semiconductors, with none in an oxide. It found no mode for one. Its harmonic values of the rest were 2.0% off on average and 9% at worst, and its changes between defects in one host were 8% off, with the right sign in 269 of the 270 that were over 3%. HSE06 was about 2% off, and PBEsol and RPBE 3 to 4% too low."], "members": [{"member": "-1", "note": "In r²SCAN it lies 92% above the host's phonon bands. The light atom with the largest share is F (82%), which is nearest to Ge at 1.80 Å. Its spin is undecided. A small gap between its levels may soften it.", "r²SCAN": 569.0, "HSE06": 572.0, "PBEsol": 525.0, "RPBE": 512.0}, {"member": "+1", "note": "In r²SCAN it lies 65% above the host's phonon bands. The light atom with the largest share is F (78%), which is nearest to Ge at 1.83 Å. A small gap between its levels may soften it. It's sensitive to the cell's size.", "r²SCAN": 488.0}]}]}